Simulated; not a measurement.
{"title": "Ordered monolayers of R–SO₃H (R = octyl) on bare monoclinic ZrO₂(-111)", "method": "Plane-wave PAW DFT in VASP 6.6.1, at 0 K with no vibrations. rev-vdW-DF2 relaxed the structures, and r²SCAN+rVV10, optB88-vdW and BEEF-vdW are single points on those. The three vdW-DFs use VASP's recommended PAW datasets at 500 eV, and r²SCAN+rVV10 harder ones at 600 eV. The single points have real-space projectors, a dipole correction and on a metal a finer mesh of k-points than the relaxations. Smearing is Gaussian, of 0.15 eV on a metal and otherwise 0.03, and energies are extrapolated to none. At each density, rigid molecules with extended chains were packed from random starts, the learned potential PET-MAD-S with D3 relaxed and varied the best of those, and DFT relaxed the lowest few. The free molecule is the lowest of up to four conformers, with its chain extended. A second search on the potential began from the lowest arrangements of the heads and their protons that it had found with ethyl tails.", "known_errors": "This kind of calculation missed our marks against measured monolayers, each of which was compared at its measured density, or else at the one with the lowest energy per molecule. For 33 layers the change of work function was off by 0.5 to 0.6 eV (69 to 87%, by the functional), mostly too negative, which is about as poor as guessing one value. Only 8 of those were measured from a clean face, and there rev-vdW-DF2 was off by 0.4 eV (56%). The tilts of 22 were off by 23° (109%), mostly too large. The thicknesses of 13 were off by 18%, and the densities of 18 by 19%, both mostly too small. The energies are unchecked. A second, harder search of 55 random layers found a packing over 0.1 eV lower for 3 of them, by up to 0.3 eV (16%). It moved their changes of work function, which depend strongly on the packing, by about 0.14 eV (12%) on average, and by up to 1.6 eV. Finer k-points moved 16 layers' energies by at most 0.02 eV (0.3% on average). The layer is a perfect crystal with at most three molecules in its cell, on a flat face. So small a cell can space the heads unevenly, which overstates a layer's crowding. A real layer has disordered chains, domains and pinholes, and may rebuild the face, as thiolates do on Cu, Ag and Au by binding adatoms. The search started from the stated form of the head, with acidic protons free to move, so another form may be lower. No barrier to forming the layer, or to its falling apart, was calculated. The energies leave out the entropy that a gas loses on binding, and any solvent, so they don't by themselves say which density forms. ", "face": {"name": "bare monoclinic ZrO₂(-111)", "made": "The slab was cut from the bulk crystal, with 3 trilayers, of which the lowest is held. Its back is bare and relaxed. It keeps the lattice constants of r²SCAN+rVV10, and was relaxed again in each layer's own cell."}, "molecule": {"formula": "C₈H₁₈O₃S", "smiles": "OS(=O)(=O)CCCCCCCC", "R": "octyl"}, "equation": "R–SO₃H → RSO₃* + H*", "notation": "* marks what is on the face, and a negative energy is downhill from the clean face and the gas. The H* is on one of the face's anions. A tilt is from the face's normal, and the thickness runs from the clean face's highest atom to each molecule's highest, both other than H, and is averaged over the cell's molecules. The change of work function is that of the vacuum level over the face, against that under the slab. It leaves out band bending.", "layers": [{"molecules_per_nm²": 4.51, "area_per_molecule_Å²": 22.2, "molecules_in_the_cell": 2, "k_points": "3×3", "energy_of_the_equation_per_molecule_eV": {"rev-vdW-DF2": -2.76, "r²SCAN+rVV10": -3.06, "optB88-vdW": -3.17, "BEEF-vdW": -2.14}, "energy_per_area_in_rev-vdW-DF2_eV_per_nm²": -12.4, "change_of_work_function_eV": {"rev-vdW-DF2": -0.48, "r²SCAN+rVV10": -0.39, "optB88-vdW": -0.47, "BEEF-vdW": -0.35}, "tilt_of_each_tail_degrees": [35, 38], "thickness_Å": 10.6, "gauche_bonds_within_the_cell's_tails": 0, "each_molecule's_bonds_to_the_face_Å": ["O–Zr 2.19, O–Zr 2.32", "O–Zr 2.10"], "packings_relaxed_with_the_potential": 476, "DFT's_other_packings_above_it_eV_per_molecule": [0.11, 0.17]}, {"molecules_per_nm²": 2.25, "area_per_molecule_Å²": 44.3, "molecules_in_the_cell": 1, "k_points": "3×3", "energy_of_the_equation_per_molecule_eV": {"rev-vdW-DF2": -3.52, "r²SCAN+rVV10": -3.84, "optB88-vdW": -3.92, "BEEF-vdW": -3.01}, "energy_per_area_in_rev-vdW-DF2_eV_per_nm²": -7.9, "change_of_work_function_eV": {"rev-vdW-DF2": -1.12, "r²SCAN+rVV10": -1.09, "optB88-vdW": -1.12, "BEEF-vdW": -1.03}, "tilt_of_each_tail_degrees": [68], "thickness_Å": 6.0, "gauche_bonds_within_the_cell's_tails": 0, "each_molecule's_bonds_to_the_face_Å": ["O–Zr 2.24, O–Zr 2.26"], "packings_relaxed_with_the_potential": 236, "DFT's_other_packings_above_it_eV_per_molecule": [0.05, 0.15]}], "between_the_densities": {"molecules_per_nm²_with_the_lowest_energy_per_molecule": {"rev-vdW-DF2": 2.25, "r²SCAN+rVV10": 2.25, "optB88-vdW": 2.25, "BEEF-vdW": 2.25}, "one_density_is_within_0.05_eV_of_the_lowest_in_every_method": true, "energy_of_each_added_molecule_eV": {"from 2.25 to 4.51 per nm²": {"rev-vdW-DF2": -2.0, "r²SCAN+rVV10": -2.3, "optB88-vdW": -2.4, "BEEF-vdW": -1.3}}, "note": "An added molecule's energy is a small difference between two layers, which magnifies their errors several times."}, "structure_of_one_layer": {"molecules_per_nm²": 4.51, "cell_Å": [[6.32, 3.705, 0.0], [-5.65, 3.705, 0.0], [0.0, 0.0, 42.0]], "atoms_Å": ["O -3.97 3.23 1.00 held", "O 5.03 4.15 1.45 held", "O -1.21 4.24 1.54 held", "Zr -2.44 2.35 1.90 held", "O 2.58 4.36 1.93 held", "Zr 3.83 2.60 2.15 held", "Zr 0.66 3.83 2.43 held", "O 1.80 2.03 2.14 held", "Zr 0.59 0.35 2.43 held", "O 0.23 5.85 2.95 held", "O -0.56 2.26 3.15 held", "O -3.38 3.10 3.50 held", "O 3.75 2.93 4.14", "O 1.04 3.89 4.53", "O 0.26 0.31 4.75", "Zr -0.11 5.77 5.07", "O -1.39 4.17 5.30", "Zr -0.27 2.30 5.33", "Zr -3.36 3.55 5.51", "O -2.24 1.72 5.53", "Zr 2.82 3.86 5.77", "O 1.81 1.86 6.13", "O 1.65 5.68 6.30", "O 4.56 3.00 6.64", "O -0.31 2.63 7.40", "O -3.04 3.49 7.74", "O 2.51 3.80 7.90", "Zr 1.46 1.72 8.25", "O 0.21 0.14 8.58", "Zr 1.96 5.72 8.53", "Zr 4.51 3.23 8.69", "O 0.01 5.15 8.55", "Zr -1.25 3.62 9.01", "O -2.32 1.58 9.50", "O -2.39 5.43 9.26", "O 0.57 2.78 9.82", "O -4.84 4.38 11.43", "S -5.47 3.07 11.46", "O -6.87 3.08 10.93", "O -4.66 2.06 10.69", "C -5.51 2.53 13.16", "C -6.22 3.59 13.99", "C -6.17 3.42 15.52", "C -6.88 4.62 16.16", "C -6.93 4.64 17.69", "C -7.67 5.88 18.21", "C -7.75 5.99 19.73", "C -8.49 7.25 20.19", "H -5.95 1.52 13.18", "H -4.44 2.43 13.40", "H -7.28 3.66 13.68", "H -5.79 4.58 13.75", "H -5.12 3.37 15.86", "H -6.65 2.47 15.83", "H -7.92 4.67 15.77", "H -6.39 5.54 15.80", "H -5.91 4.62 18.11", "H -7.43 3.73 18.07", "H -7.17 6.79 17.81", "H -8.69 5.90 17.79", "H -8.25 5.10 20.14", "H -6.73 5.99 20.16", "H -8.55 7.31 21.29", "H -7.99 8.16 19.83", "H -9.52 7.27 19.81", "O -0.21 3.15 13.03", "S -1.57 3.26 12.52", "O -1.58 3.74 11.08", "O -2.38 2.05 12.61", "C -2.39 4.61 13.33", "C -2.48 4.51 14.84", "C -3.24 5.73 15.36", "C -3.36 5.82 16.88", "C -4.12 7.09 17.30", "C -4.25 7.27 18.81", "C -5.00 8.55 19.19", "C -5.13 8.77 20.69", "H -1.83 5.51 13.01", "H -3.38 4.67 12.86", "H -1.47 4.45 15.29", "H -3.00 3.58 15.13", "H -4.25 5.75 14.90", "H -2.75 6.65 14.98", "H -2.36 5.82 17.33", "H -3.88 4.93 17.27", "H -5.12 7.08 16.84", "H -3.61 7.97 16.87", "H -4.76 6.40 19.25", "H -3.24 7.29 19.27", "H -4.48 9.42 18.73", "H -6.00 8.53 18.72", "H -5.67 9.70 20.92", "H -5.67 7.94 21.17", "H -4.14 8.84 21.17", "H -2.38 1.55 10.49", "H 0.64 2.40 10.72"]}, "run_times": ["rev-vdW-DF2 relaxation of a molecule in VASP, with the learned potential PET-MAD-S choosing the steps, 2 runs (30 atoms): 287 to 395 s each on 32 vCPUs (AMD EPYC).", "single points of a molecule in VASP, in rev-vdW-DF2, optB88-vdW, BEEF-vdW (30 atoms): 355 s on 32 vCPUs (AMD EPYC).", "single points of a molecule in VASP, in r²SCAN+rVV10 (30 atoms): 346 s on 32 vCPUs (AMD EPYC).", "search over packings with the learned potential PET-MAD-S and D3, 6 runs (60 to 96 atoms): 597 to 1,213 s each on 32 vCPUs (AMD EPYC, Intel Xeon).", "rev-vdW-DF2 relaxation in VASP, with the learned potential PET-MAD-S choosing the steps, 6 runs (66 to 96 atoms): 589 to 917 s each on 32 vCPUs (AMD EPYC, Intel Xeon).", "rev-vdW-DF2 relaxation in VASP, with the learned potential PET-MAD-S choosing the steps, 3 runs (36 atoms): 517 to 1,149 s each on 16 vCPUs (AMD EPYC, Intel Xeon).", "single points in VASP, in rev-vdW-DF2, optB88-vdW, BEEF-vdW, 2 runs (66 to 96 atoms): 485 to 608 s each on 32 vCPUs (AMD EPYC).", "single points in VASP, in r²SCAN+rVV10, 3 runs (36 to 96 atoms): 702 to 869 s each on 32 vCPUs (AMD EPYC).", "single points in VASP, in rev-vdW-DF2, with spin, 2 runs (66 to 96 atoms): 427 to 540 s each on 32 vCPUs (AMD EPYC, Intel Xeon).", "single points in VASP, in rev-vdW-DF2, optB88-vdW, BEEF-vdW (36 atoms): 1,138 s on 16 vCPUs (AMD EPYC).", "search over packings with the learned potential PET-MAD-S and D3, 6 runs (48 to 66 atoms): 220 to 322 s each on 16 vCPUs (AMD EPYC, Intel Xeon)."]}